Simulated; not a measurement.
{"material": "R-3 CaSnO₃(0001) on I4/mmm Sr₃Ti₂O₇(001)", "family": "junctions of semiconductors and insulators", "design": {"substrate": "Sr3Ti2O7", "film": "CaSnO3 R-3", "fit": 1}, "method": "One abrupt interface between two stoichiometric slabs in vacuum, at 0 K, with the film strained to the substrate. Indices are on the axes of each space group's standard setting. Each crystal was relaxed beforehand in r²SCAN+rVV10 in VASP. The learned potential PET-MAD ranked its faces and endings, and with D3 chose the arrangement, and but for magnetic metals and some other magnets set the film's thinning and inner displacements and each slab's far face, which DFT holds as they are. r²SCAN+rVV10 in our DFT code (PAW, 480 eV, dipole correction) relaxed up to 6 Å on each side of the interface, and the same atoms of each slab alone, for up to three pairs of endings. The values are those of the pair with the highest work of separation less the cost of its two cuts, which is the potential's less what the bare slabs gain in DFT. Band edges are those of the unstrained bulk crystals in HSE06, plus any spin–orbit shift from r²SCAN in VASP, lined up by the atoms' potentials in each slab's middle, and followed to the interface along any field there.", "check_against_measurements": {"summary": "The valence offsets were compared with published measurements on 103 pairs, whatever face was measured, and the conduction offsets on 40, many of them derived from measured gaps. They were 0.91 and 0.93 eV off (root mean square). Half of the valence offsets were within 0.38 eV, but 19 missed by over 1 eV, and the worst by 3.9 eV. Sorted afterwards, those with a face that is said to be made neutral by a partly filled plane, or with a warning of a field, did no better than predicting no change, and those with a gap of over 6 eV were about 1.2 eV off. The work and the dipole are unchecked. About a fifth of the library was added after this comparison: most of its magnets, ordered alloys and semimetals, every crystal of over 24 atoms, and those with Pr, Nd or a noble gas.", "properties": {"valence offset": {"bar": "missed, with a mean error in a change of 0.92 eV, against a bar of 0.35 and 1.76 for predicting no change", "least_change_taken_as_resolved": "0.95 eV"}, "conduction offset": {"bar": "missed, with a mean error in a change of 0.70 eV, against a bar of 0.35 and 1.42 for predicting no change", "least_change_taken_as_resolved": "0.95 eV"}}}, "known_limit": "Our DFT code often warns that a k-mesh, which is shifted off Γ, lacks the crystal's symmetry. For 107 bulk crystals with that warning, the HSE06 gaps were within 0.1 eV of VASP's. Its effect on the slabs is untested.", "warnings": ["Nothing tests how far the two crystals would react in time, or whether this interface could be grown. Other faces, endings or oxygen contents can give very different values."], "substrate": {"formula": "Sr3Ti2O7", "space_group": "I4/mmm", "lattice_lengths_A": [3.896, 3.896, 20.329], "face": "(001)", "cells_in_the_ending": 1, "outer_planes_before_relaxing": "SrO, TiO₂ at 2.0 Å", "on_the_relaxed_bare_face": "each element's outermost atom lies at a depth of 0.0 Å for O, 0.2 Å for Sr and 1.9 Å for Ti", "hse06_gap_eV": 3.45, "r2scan_rvv10_gap_without_spin_orbit_coupling_eV": 2.35, "spin_orbit_coupling_included": true, "bare_ionisation_energy_eV": 4.76, "bare_electron_affinity_eV": 1.3}, "film": {"formula": "CaSnO3", "space_group": "R-3", "lattice_lengths_A": [5.504, 5.504, 15.254], "face": "(0001)", "cells_in_the_ending": 1, "outer_planes_before_relaxing": "Ca, O₃ at 0.9 Å, Sn at 1.9 Å, Sn at 2.3 Å", "on_the_relaxed_bare_face": "each element's outermost atom lies at a depth of 0.0 Å for Ca, 0.7 Å for O and 1.7 Å for Sn", "note": "The lattice lengths are the unstrained crystal's, and the bare levels the strained film's.", "hse06_gap_eV": 4.8, "r2scan_rvv10_gap_without_spin_orbit_coupling_eV": 3.74, "spin_orbit_coupling_included": true, "bare_ionisation_energy_eV": 4.91, "bare_electron_affinity_eV": 0.11}, "fit": "3 cells of CaSnO₃(0001) on 5 of Sr₃Ti₂O₇(001), with [1-210] along [1-10], in 75.9 Å² and 240 atoms; the film is strained by +0.1% and −3.7% in the plane and +1.7% along its normal", "values": {"valence_offset_eV": -1.45, "conduction_offset_eV": -0.1, "work_of_separation_J_per_m2": 0.84, "shortest_distance_across_A": 2.16, "interface_dipole_eV": -1.3, "alignment": "between types I and II, as the two conduction edges are nearly level"}, "standard_errors": {}, "definitions": {"valence_offset_eV": "The film's valence edge less the substrate's.", "conduction_offset_eV": "The film's conduction edge less the substrate's.", "work_of_separation_J_per_m2": "The energy to part the interface into two relaxed slabs, with the film still strained.", "shortest_distance_across_A": "The shortest distance between an atom of the substrate and one of the film.", "interface_dipole_eV": "How far joining raises the film's levels against the substrate's, from where a common vacuum level puts them."}, "search": ["the learned potential PET-MAD, with D3's dispersion, relaxed 32 placings, and has a work of separation of 0.91 J/m² for this one", "Sr₃Ti₂O₇ ends, before relaxing and in one cell of its face, in SrO, TiO₂ at 2.0 Å", "CaSnO₃ ends, before relaxing and in one cell of its face, in Ca, O₃ at 0.9 Å, Sn at 1.9 Å, Sn at 2.3 Å"], "other_endings": [], "bonding": "shortest distance across 2.16 Å (Ca–O, the film's atom first); contacts within 1.17 times their covalent radii and 0.7 Å of both atoms' shortest: Ca–O 4.0 per nm² at 2.16–2.26 Å, O–Sr 5.3 per nm² at 2.69–3.05 Å", "structure": {"cell_A": [[3.896, 3.896, 0.0], [-11.688, 7.792, 0.0], [0.0, 0.0, 53.76]], "symbols": "O Sr Ti O O Sr O O O Ti Sr O O Sr Ti O O Sr O O O Ti Sr O O Sr Ti O O Sr O O O Ti Sr O O Sr Ti O O Sr O O O Ti Sr O O Sr Ti O O Sr O O O Ti Sr O O Sr Ti O O Sr O O O Ti Sr O O Sr Ti O O Sr O O O Ti Sr O O Sr Ti O O Sr O O O Ti Sr O O Sr Ti O O Sr O O O Ti Sr O O Sr Ti O O Sr O O O Ti Sr O Ca O O O Sn Sn O O O Ca Ca O O O Sn Sn O O O Ca Ca O O O Sn Sn O O O Ca Ca O O O Sn Sn O O O Ca Ca O O O Sn Sn O O O Ca Ca O O O Sn Sn O O O Ca Ca O O O Sn Sn O O O Ca Ca O O O Sn Sn O O O Ca Ca O O O Sn Sn O O O Ca Ca O O O Sn Sn O O O Ca Ca O O O Sn Sn O O O Ca Ca O O O Sn Sn O O O Ca", "substrate_atoms": 120, "positions_from_the_learned_potential_A": [[-7.8, 7.79, 7.26], [-5.84, 9.74, 7.47], [-7.79, 7.79, 9.17], [-7.79, 5.84, 9.21], [-9.74, 7.79, 9.21], [-5.84, 9.74, 11.2], [-7.79, 7.79, 11.18], [-7.79, 9.74, 13.12], [-5.84, 7.79, 13.12], [-7.79, 7.79, 13.15], [-5.84, 9.74, 14.92], [-7.79, 7.79, 15.11], [-5.84, 9.74, 17.39], [-7.79, 7.79, 17.58], [-5.84, 9.74, 19.35], [-9.74, 7.79, 19.38], [-7.79, 5.84, 19.38], [-7.81, 7.81, 21.36], [-5.92, 9.81, 21.36], [-5.82, 7.8, 23.18], [-7.77, 9.73, 23.54], [-5.84, 9.7, 23.4], [-7.68, 7.67, 25.36], [-5.5, 9.46, 25.28], [-3.9, 3.89, 7.26], [-1.94, 5.85, 7.47], [-3.89, 3.9, 9.17], [-0.0, 5.84, 9.21], [-1.95, 7.79, 9.21], [-1.94, 5.85, 11.2], [-3.9, 3.89, 11.18], [-3.9, 5.84, 13.12], [-1.95, 3.9, 13.12], [-3.9, 3.9, 13.15], [-1.95, 5.84, 14.92], [-3.9, 3.9, 15.11], [-1.95, 5.84, 17.39], [-3.9, 3.9, 17.58], [-1.95, 5.84, 19.35], [-1.95, 7.79, 19.38], [-0.0, 5.84, 19.38], [-3.92, 3.9, 21.28], [-1.94, 5.85, 21.24], [-1.91, 3.89, 23.14], [-3.89, 5.81, 23.16], [-1.94, 5.79, 23.21], [-4.11, 4.0, 24.9], [-1.91, 5.85, 25.06], [-3.9, 7.79, 7.26], [-5.84, 5.85, 7.47], [-3.89, 7.79, 9.17], [-3.9, 5.84, 9.21], [-5.85, 7.79, 9.21], [-5.84, 5.85, 11.2], [-3.9, 7.79, 11.18], [-7.79, 5.84, 13.12], [-5.84, 3.9, 13.12], [-3.9, 7.79, 13.15], [-5.84, 5.84, 14.92], [-3.9, 7.79, 15.11], [-5.84, 5.84, 17.39], [-3.9, 7.79, 17.58], [-5.84, 5.84, 19.35], [-5.84, 7.79, 19.38], [-3.9, 5.84, 19.38], [-3.91, 7.79, 21.29], [-5.84, 5.86, 21.25], [-1.98, 7.8, 23.16], [-7.8, 5.88, 23.16], [-5.92, 5.87, 23.23], [-3.77, 7.56, 24.93], [-5.82, 5.85, 25.09], [3.89, 3.89, 7.26], [-9.73, 9.74, 7.47], [-11.68, 7.79, 9.17], [-7.79, 9.74, 9.21], [1.95, 3.89, 9.21], [-9.74, 9.74, 11.2], [3.89, 3.89, 11.18], [0.0, 1.95, 13.12], [-9.74, 7.79, 13.12], [0.0, 0.0, 13.15], [1.95, 1.95, 14.92], [0.0, 0.0, 15.11], [1.95, 1.95, 17.39], [0.0, 0.0, 17.58], [1.95, 1.95, 19.35], [1.95, 3.9, 19.38], [-7.79, 9.74, 19.38], [-7.8, 11.67, 21.41], [-9.72, 9.73, 21.44], [-9.75, 7.78, 23.51], [-0.01, 1.94, 23.45], [-9.77, 9.71, 23.46], [3.8, 3.92, 25.26], [1.88, 1.98, 25.42], [-0.0, 3.89, 7.26], [-1.94, 1.95, 7.47], [0.01, 3.9, 9.17], [-0.0, 1.95, 9.21], [-1.95, 3.89, 9.21], [-1.94, 1.95, 11.2], [-0.0, 3.89, 11.18], [0.0, 5.84, 13.12], [1.95, 3.9, 13.12], [-0.0, 3.9, 13.15], [-1.95, 1.95, 14.92], [0.0, 3.9, 15.11], [-1.95, 1.95, 17.39], [-0.0, 3.9, 17.58], [-1.95, 1.95, 19.35], [-1.95, 3.9, 19.38], [-0.0, 1.95, 19.38], [0.02, 3.87, 21.35], [-1.88, 1.87, 21.33], [1.94, 3.91, 23.47], [0.01, 5.86, 23.15], [-1.99, 1.96, 23.34], [-0.11, 3.99, 25.23], [-2.2, 2.25, 25.25], [-3.41, 3.16, 46.5], [-1.41, 2.75, 45.76], [-0.91, 5.59, 45.75], [1.31, 3.82, 45.76], [-1.23, 1.03, 44.71], [-0.33, 4.04, 44.51], [-0.16, 2.3, 43.42], [3.25, 3.39, 43.41], [1.06, 5.14, 43.42], [-3.36, 3.21, 42.43], [-1.17, 1.01, 41.58], [-0.48, 5.84, 40.61], [1.32, 3.39, 40.6], [-1.73, 2.97, 40.6], [-0.32, 4.07, 39.61], [-3.33, 3.18, 39.24], [0.72, 5.31, 38.24], [0.23, 2.56, 38.25], [-1.92, 4.29, 38.25], [-1.17, 1.05, 37.27], [-0.31, 4.04, 36.41], [1.69, 3.68, 35.44], [-1.71, 2.53, 35.43], [0.43, 0.8, 35.43], [1.84, 1.91, 34.44], [-1.16, 1.02, 34.08], [2.89, 3.14, 33.07], [1.09, 5.59, 33.08], [0.25, 2.12, 33.08], [-0.3, 4.12, 32.14], [-3.4, 3.32, 31.23], [-1.47, 2.72, 30.25], [-0.76, 5.62, 30.23], [1.32, 3.69, 30.25], [-1.22, 0.95, 29.2], [-0.36, 4.0, 29.04], [-0.39, 2.32, 27.87], [3.41, 3.47, 27.84], [1.09, 4.7, 27.84], [1.85, 1.9, 27.6], [1.79, 1.86, 46.5], [-7.91, 9.24, 45.76], [0.39, 0.39, 45.75], [-9.08, 6.42, 45.76], [-7.72, 7.52, 44.71], [-6.83, 10.53, 44.51], [-6.66, 8.79, 43.42], [-7.14, 5.99, 43.41], [-9.33, 7.73, 43.42], [1.84, 1.91, 42.43], [-7.67, 7.5, 41.58], [-10.87, 8.44, 40.61], [-5.18, 9.89, 40.6], [-8.23, 9.46, 40.6], [-6.82, 10.56, 39.61], [1.87, 1.89, 39.24], [-9.67, 7.91, 38.24], [-6.27, 9.05, 38.25], [-8.41, 10.78, 38.25], [-7.67, 7.55, 37.27], [-6.8, 10.53, 36.41], [-8.7, 6.27, 35.44], [-8.21, 9.02, 35.43], [-6.06, 7.29, 35.43], [-4.65, 8.4, 34.44], [-7.66, 7.51, 34.08], [-7.5, 5.74, 33.07], [-9.3, 8.19, 33.08], [-6.25, 8.62, 33.08], [-6.78, 10.53, 32.13], [1.83, 1.84, 31.35], [-7.95, 9.26, 30.25], [-11.22, 8.18, 30.24], [-9.07, 6.29, 30.22], [-7.67, 7.48, 29.22], [-6.83, 10.5, 29.0], [-6.94, 8.83, 27.85], [-6.94, 6.08, 27.89], [-9.29, 7.49, 27.86], [-4.83, 8.86, 27.39], [-4.7, 8.35, 46.5], [-2.71, 7.95, 45.76], [-6.1, 6.89, 45.75], [-3.88, 5.12, 45.76], [-2.52, 6.22, 44.71], [-5.53, 5.34, 44.51], [-5.36, 3.59, 43.42], [-1.95, 4.69, 43.41], [-4.14, 6.44, 43.42], [-4.66, 8.41, 42.43], [-2.47, 6.2, 41.58], [-5.67, 7.14, 40.61], [-3.88, 4.69, 40.6], [-3.03, 8.16, 40.6], [-5.52, 5.37, 39.61], [-4.63, 8.38, 39.24], [-4.47, 6.61, 38.24], [-4.97, 3.86, 38.25], [-7.11, 5.59, 38.25], [-2.47, 6.25, 37.27], [-5.5, 5.33, 36.41], [-3.51, 4.97, 35.44], [-3.01, 7.72, 35.43], [-0.87, 6.0, 35.43], [-3.35, 3.2, 34.44], [-2.46, 6.21, 34.08], [-2.31, 4.44, 33.07], [-4.1, 6.89, 33.08], [-4.95, 3.42, 33.08], [-5.5, 5.43, 32.08], [-4.45, 8.28, 31.22], [-2.41, 8.1, 30.17], [-5.99, 6.96, 30.24], [-3.71, 5.37, 30.18], [-2.3, 6.41, 28.99], [-5.26, 5.49, 28.82], [-4.91, 3.73, 27.84], [-1.82, 4.77, 27.88], [-3.99, 6.8, 27.83], [-2.83, 2.9, 27.35]], "relaxed_positions_A": [[-7.8, 7.79, 7.26], [-5.84, 9.74, 7.47], [-7.79, 7.79, 9.17], [-7.79, 5.84, 9.21], [-9.74, 7.79, 9.21], [-5.84, 9.74, 11.2], [-7.79, 7.79, 11.18], [-7.79, 9.74, 13.12], [-5.84, 7.79, 13.12], [-7.79, 7.79, 13.15], [-5.84, 9.74, 14.92], [-7.79, 7.79, 15.11], [-5.84, 9.74, 17.39], [-7.79, 7.79, 17.58], [-5.84, 9.74, 19.35], [-9.74, 7.79, 19.38], [-7.79, 5.84, 19.38], [-7.81, 7.8, 21.35], [-5.92, 9.81, 21.37], [-5.83, 7.8, 23.19], [-7.78, 9.73, 23.54], [-5.83, 9.71, 23.38], [-7.68, 7.68, 25.31], [-5.51, 9.47, 25.29], [-3.9, 3.89, 7.26], [-1.94, 5.85, 7.47], [-3.89, 3.9, 9.17], [-0.0, 5.84, 9.21], [-1.95, 7.79, 9.21], [-1.94, 5.85, 11.2], [-3.9, 3.89, 11.18], [-3.9, 5.84, 13.12], [-1.95, 3.9, 13.12], [-3.9, 3.9, 13.15], [-1.95, 5.84, 14.92], [-3.9, 3.9, 15.11], [-1.95, 5.84, 17.39], [-3.9, 3.9, 17.58], [-1.95, 5.84, 19.35], [-1.95, 7.79, 19.38], [0.0, 5.84, 19.38], [-3.92, 3.9, 21.27], [-1.94, 5.85, 21.26], [-1.91, 3.89, 23.15], [-3.9, 5.81, 23.16], [-1.94, 5.79, 23.21], [-4.11, 4.0, 24.9], [-1.92, 5.85, 25.08], [-3.9, 7.79, 7.26], [-5.84, 5.85, 7.47], [-3.89, 7.79, 9.17], [-3.9, 5.84, 9.21], [-5.85, 7.79, 9.21], [-5.84, 5.85, 11.2], [-3.9, 7.79, 11.18], [-7.79, 5.84, 13.12], [-5.84, 3.9, 13.12], [-3.9, 7.79, 13.15], [-5.84, 5.84, 14.92], [-3.9, 7.79, 15.11], [-5.84, 5.84, 17.39], [-3.9, 7.79, 17.58], [-5.84, 5.84, 19.35], [-5.84, 7.79, 19.38], [-3.9, 5.84, 19.38], [-3.91, 7.78, 21.28], [-5.84, 5.86, 21.26], [-1.98, 7.79, 23.16], [-7.8, 5.88, 23.17], [-5.91, 5.86, 23.23], [-3.77, 7.56, 24.92], [-5.83, 5.84, 25.1], [3.89, 3.89, 7.26], [-9.73, 9.74, 7.47], [-11.68, 7.79, 9.17], [-7.79, 9.74, 9.21], [1.95, 3.89, 9.21], [-9.74, 9.74, 11.2], [3.89, 3.89, 11.18], [0.0, 1.95, 13.12], [-9.74, 7.79, 13.12], [0.0, 0.0, 13.15], [1.95, 1.95, 14.92], [0.0, 0.0, 15.11], [1.95, 1.95, 17.39], [0.0, 0.0, 17.58], [1.95, 1.95, 19.35], [1.95, 3.9, 19.38], [-7.79, 9.74, 19.38], [-7.8, 11.68, 21.39], [-9.72, 9.73, 21.45], [-9.75, 7.78, 23.51], [-0.01, 1.94, 23.45], [-9.76, 9.71, 23.44], [3.81, 3.92, 25.25], [1.89, 1.97, 25.43], [-0.0, 3.89, 7.26], [-1.94, 1.95, 7.47], [0.01, 3.9, 9.17], [-0.0, 1.95, 9.21], [-1.95, 3.89, 9.21], [-1.94, 1.95, 11.2], [-0.0, 3.89, 11.18], [0.0, 5.84, 13.12], [1.95, 3.9, 13.12], [0.0, 3.9, 13.15], [-1.95, 1.95, 14.92], [0.0, 3.9, 15.11], [-1.95, 1.95, 17.39], [0.0, 3.9, 17.58], [-1.95, 1.95, 19.35], [-1.95, 3.9, 19.38], [0.0, 1.95, 19.38], [0.01, 3.88, 21.34], [-1.88, 1.87, 21.34], [1.94, 3.91, 23.47], [0.01, 5.86, 23.16], [-1.99, 1.96, 23.33], [-0.1, 3.99, 25.2], [-2.19, 2.24, 25.26], [-3.4, 3.16, 46.53], [-1.41, 2.75, 45.8], [-0.9, 5.59, 45.79], [1.32, 3.83, 45.8], [-1.22, 1.03, 44.75], [-0.33, 4.04, 44.54], [-0.16, 2.3, 43.45], [3.25, 3.4, 43.45], [1.06, 5.14, 43.45], [-3.35, 3.21, 42.47], [-1.17, 1.01, 41.62], [-0.47, 5.84, 40.64], [1.32, 3.4, 40.64], [-1.73, 2.97, 40.64], [-0.32, 4.07, 39.64], [-3.32, 3.19, 39.28], [0.73, 5.31, 38.28], [0.23, 2.56, 38.28], [-1.91, 4.29, 38.28], [-1.17, 1.06, 37.3], [-0.3, 4.04, 36.45], [1.69, 3.68, 35.47], [-1.71, 2.53, 35.47], [0.44, 0.8, 35.47], [1.85, 1.91, 34.47], [-1.16, 1.02, 34.11], [2.89, 3.15, 33.11], [1.1, 5.59, 33.11], [0.25, 2.12, 33.12], [-0.3, 4.12, 32.16], [-3.4, 3.32, 31.24], [-1.45, 2.73, 30.3], [-0.76, 5.61, 30.28], [1.32, 3.7, 30.3], [-1.22, 0.96, 29.24], [-0.35, 4.01, 29.07], [-0.38, 2.33, 27.91], [3.42, 3.48, 27.88], [1.09, 4.72, 27.89], [1.85, 1.91, 27.59], [1.79, 1.86, 46.53], [-7.9, 9.25, 45.8], [0.4, 0.4, 45.79], [-9.07, 6.42, 45.8], [-7.71, 7.52, 44.75], [-6.82, 10.53, 44.54], [-6.65, 8.79, 43.45], [-7.14, 5.99, 43.45], [-9.33, 7.74, 43.45], [1.84, 1.92, 42.47], [-7.66, 7.5, 41.62], [-10.86, 8.44, 40.64], [-5.17, 9.89, 40.64], [-8.22, 9.46, 40.64], [-6.81, 10.57, 39.64], [1.87, 1.89, 39.28], [-9.66, 7.91, 38.28], [-6.26, 9.06, 38.28], [-8.4, 10.78, 38.28], [-7.66, 7.55, 37.3], [-6.8, 10.53, 36.45], [-8.7, 6.28, 35.47], [-8.2, 9.02, 35.47], [-6.06, 7.3, 35.47], [-4.65, 8.4, 34.47], [-7.65, 7.51, 34.11], [-7.5, 5.74, 33.11], [-9.29, 8.19, 33.11], [-6.24, 8.62, 33.12], [-6.78, 10.53, 32.15], [1.84, 1.84, 31.37], [-7.94, 9.27, 30.3], [-11.22, 8.18, 30.28], [-9.06, 6.31, 30.28], [-7.66, 7.48, 29.26], [-6.82, 10.5, 29.03], [-6.92, 8.83, 27.9], [-6.93, 6.06, 27.95], [-9.28, 7.5, 27.91], [-4.83, 8.88, 27.36], [-4.7, 8.35, 46.53], [-2.71, 7.95, 45.8], [-6.1, 6.89, 45.79], [-3.88, 5.13, 45.8], [-2.52, 6.22, 44.75], [-5.52, 5.34, 44.54], [-5.35, 3.6, 43.45], [-1.94, 4.7, 43.45], [-4.13, 6.44, 43.45], [-4.65, 8.41, 42.47], [-2.47, 6.2, 41.62], [-5.67, 7.14, 40.64], [-3.87, 4.7, 40.64], [-3.03, 8.16, 40.64], [-5.51, 5.37, 39.64], [-4.62, 8.38, 39.28], [-4.47, 6.61, 38.28], [-4.96, 3.86, 38.28], [-7.11, 5.59, 38.28], [-2.47, 6.25, 37.3], [-5.5, 5.34, 36.45], [-3.5, 4.98, 35.47], [-3.01, 7.73, 35.47], [-0.86, 6.0, 35.47], [-3.35, 3.21, 34.47], [-2.46, 6.22, 34.11], [-2.3, 4.44, 33.11], [-4.1, 6.89, 33.11], [-4.94, 3.42, 33.12], [-5.49, 5.44, 32.1], [-4.44, 8.28, 31.23], [-2.38, 8.1, 30.23], [-5.99, 6.96, 30.3], [-3.7, 5.4, 30.24], [-2.29, 6.42, 29.04], [-5.24, 5.5, 28.87], [-4.89, 3.73, 27.9], [-1.83, 4.78, 27.93], [-3.99, 6.82, 27.9], [-2.8, 2.9, 27.33]], "largest_force_eV_per_A": 0.062}, "run_times": ["structure search with the learned potential PET-MAD and D3 (240 atoms): 468 s on 16 vCPUs (AMD EPYC).", "r²SCAN+rVV10 potentials and edges of a bulk crystal in our DFT code, 2 runs (10 to 12 atoms): 6 to 9 s each on 16 vCPUs (AMD EPYC).", "HSE06 band edges of a bulk crystal in our DFT code, 2 runs (10 to 12 atoms): 14 to 25 s each on 16 vCPUs (AMD EPYC, Intel Xeon).", "r²SCAN+rVV10 relaxation of a slab in our DFT code, 3 runs (120 to 240 atoms): 160 to 1,431 s each on 16 vCPUs (Intel Xeon).", "r²SCAN+rVV10 single point of a slab in our DFT code, 3 runs (120 to 240 atoms): 87 to 298 s each on 16 vCPUs (Intel Xeon)."]}